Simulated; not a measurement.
{"material": "P6₃/mmc WS₂(0001) on Cmcm BaPdS₂(110)", "family": "junctions of semiconductors and insulators", "design": {"substrate": "BaPdS2", "film": "WS2", "fit": 1}, "method": "One abrupt interface between two stoichiometric slabs in vacuum, at 0 K, with the film strained to the substrate. Each crystal was relaxed beforehand in r²SCAN+rVV10 in VASP. The learned potential PET-MAD ranked its faces and endings, and with D3 chose the arrangement, and but for a ferromagnet set the film's thinning and inner displacements and each slab's far face, which DFT holds as they are. r²SCAN+rVV10 in our DFT code (PAW, 480 eV, dipole correction) relaxed up to 6 Å on each side of the interface, and the same atoms of each slab alone, for up to three pairs of endings. The values are those of the pair with the highest work of separation less what its two cuts cost in the potential. Band edges are those of the unstrained bulk crystals in HSE06, plus any spin–orbit shift from r²SCAN in VASP, lined up by the atoms' potentials in each slab's middle, and followed to the interface along any field there.", "check_against_measurements": {"summary": "The valence offsets were compared with published measurements on 103 pairs, whatever face was measured, and the conduction offsets on 40, many of them derived from measured gaps. They were 0.91 and 0.93 eV off (root mean square). Half of the valence offsets were within 0.38 eV, but 19 missed by over 1 eV, and the worst by 3.9 eV. Sorted afterwards, those with a face that is said to be made neutral by a partly filled plane, or with a warning of a field, did no better than predicting no change, and those with a gap of over 6 eV were about 1.2 eV off. The work and the dipole are unchecked. About a fifth of the library was added after this comparison: most of its magnets, ordered alloys and semimetals, every crystal of over 24 atoms, and those with Pr, Nd or a noble gas.", "properties": {"valence offset": {"bar": "missed, with a mean error in a change of 0.92 eV, against a bar of 0.35 and 1.76 for predicting no change", "least_change_taken_as_resolved": "0.95 eV"}, "conduction offset": {"bar": "missed, with a mean error in a change of 0.70 eV, against a bar of 0.35 and 1.42 for predicting no change", "least_change_taken_as_resolved": "0.95 eV"}}}, "warnings": ["Nothing tests whether the two crystals would react, or whether this interface could be grown. Other faces, endings or oxygen contents can give very different values."], "caution": "Some of these results are doubtful; see the notes after them.", "substrate": {"formula": "BaPdS2", "space_group": "Cmcm", "lattice_lengths_A": [6.777, 10.667, 5.605], "face": "(110)", "cells_in_the_ending": 1, "outer_planes_before_relaxing": "BaS, S at 1.2 Å, Pd₂ at 2.0 Å, S at 2.8 Å", "hse06_gap_eV": 1.2, "spin_orbit_coupling_included": true, "bare_ionisation_energy_eV": 4.14, "bare_electron_affinity_eV": 2.94}, "film": {"formula": "WS2", "space_group": "P6_3/mmc", "lattice_lengths_A": [3.167, 3.167, 12.419], "face": "(0001)", "cells_in_the_ending": 1, "outer_planes_before_relaxing": "S, W at 1.6 Å", "hse06_gap_eV": 1.5, "spin_orbit_coupling_included": true, "bare_ionisation_energy_eV": 5.5, "bare_electron_affinity_eV": 4.0}, "fit": "4 cells of WS₂(0001) on 1 of BaPdS₂(110), with [1-100] along [001], in 35.4 Å² and 80 atoms; the film is strained by +2.2% and −0.2% in the plane and +0.1% along its normal", "values": {"valence_offset_eV": -0.72, "conduction_offset_eV": -0.42, "work_of_separation_J_per_m2": 0.37, "shortest_distance_across_A": 3.32, "interface_dipole_eV": 0.64, "alignment": "staggered (type II), with the lower conduction edge in WS₂ and the higher valence edge in BaPdS₂"}, "standard_errors": {"valence_offset_eV": 0.2, "conduction_offset_eV": 0.2}, "definitions": {"valence_offset_eV": "The film's valence edge less the substrate's.", "conduction_offset_eV": "The film's conduction edge less the substrate's.", "work_of_separation_J_per_m2": "The energy to part the interface into two relaxed slabs, with the film still strained.", "shortest_distance_across_A": "The shortest distance between an atom of the substrate and one of the film.", "interface_dipole_eV": "How far joining raises the film's levels against the substrate's, from where a common vacuum level puts them.", "standard_errors": "Rough allowances for tied endings, a field in a slab or charge in r²SCAN's bands. They aren't statistical, and leave out the method's own error."}, "search": ["the learned potential PET-MAD, with D3's dispersion, relaxed 32 placings, and has a work of separation of 0.55 J/m² for this one", "BaPdS₂ ends, before relaxing and in one cell of its face, in BaS, S at 1.2 Å, Pd₂ at 2.0 Å, S at 2.8 Å", "WS₂ ends, before relaxing and in one cell of its face, in S, W at 1.6 Å"], "other_endings": [], "bonding": "shortest distance across 3.32 Å (S–S, the film's atom first); contacts within 1.17 times their covalent radii and 0.7 Å of both atoms' shortest: S–Ba 8.5 per nm² at 3.46–3.60 Å", "structure": {"cell_A": [[5.605, 0.0, 0.0], [0.0, 6.319, 0.0], [0.0, 0.0, 60.48]], "symbols": "Ba S S Pd Pd S S Ba Ba S S Pd Pd S S Ba Ba S S Pd Pd S S Ba Ba S S Pd Pd S S Ba S W S S W S S W S S W S S W S S W S S W S S W S S W S S W S S W S S W S S W S S W S S W S S W S", "substrate_atoms": 32, "positions_from_the_learned_potential_A": [[4.21, 1.13, 7.73], [4.2, 4.35, 7.52], [1.4, 6.27, 8.55], [2.8, 4.51, 9.4], [0.01, 4.5, 9.39], [4.21, 2.8, 10.27], [1.4, 4.59, 11.35], [1.4, 1.38, 11.45], [4.2, 4.12, 13.15], [4.2, 0.94, 13.24], [1.4, 2.68, 14.35], [2.8, 0.95, 15.15], [0.0, 0.95, 15.15], [4.2, 5.54, 15.96], [1.4, 0.96, 17.06], [1.4, 4.1, 17.15], [4.2, 0.49, 18.87], [4.2, 3.63, 18.96], [1.4, 5.36, 20.07], [2.8, 3.63, 20.87], [0.0, 3.63, 20.87], [4.2, 1.9, 21.68], [1.4, 3.64, 22.78], [1.4, 0.46, 22.87], [4.2, 3.17, 24.62], [4.21, 6.28, 24.61], [1.4, 1.79, 25.77], [2.81, 0.05, 26.57], [5.6, 0.04, 26.58], [4.2, 4.64, 27.46], [1.41, 0.16, 28.41], [1.38, 3.39, 28.45], [2.2, 1.7, 52.96], [3.14, 0.12, 51.41], [2.2, 1.7, 49.85], [3.13, 0.12, 46.8], [2.19, 1.7, 45.25], [3.13, 0.12, 43.69], [2.2, 1.71, 40.58], [3.14, 0.13, 39.03], [2.2, 1.71, 37.47], [3.13, 0.14, 34.42], [2.19, 1.71, 32.86], [3.14, 0.13, 31.3], [2.2, 4.86, 52.96], [3.14, 3.28, 51.41], [2.2, 4.86, 49.85], [3.13, 3.28, 46.8], [2.19, 4.86, 45.25], [3.13, 3.28, 43.69], [2.2, 4.87, 40.58], [3.14, 3.29, 39.03], [2.2, 4.87, 37.47], [3.13, 3.29, 34.41], [2.19, 4.88, 32.87], [3.14, 3.29, 31.32], [5.0, 3.28, 52.96], [0.33, 1.7, 51.41], [5.0, 3.28, 49.85], [0.33, 1.7, 46.8], [4.99, 3.28, 45.25], [0.33, 1.7, 43.69], [5.0, 3.29, 40.58], [0.34, 1.71, 39.03], [5.0, 3.29, 37.47], [0.33, 1.71, 34.42], [5.0, 3.29, 32.87], [0.33, 1.72, 31.31], [5.0, 0.12, 52.96], [0.33, 4.86, 51.41], [5.0, 0.12, 49.85], [0.33, 4.86, 46.8], [4.99, 0.12, 45.25], [0.33, 4.86, 43.69], [5.0, 0.13, 40.58], [0.34, 4.87, 39.03], [5.0, 0.13, 37.47], [0.33, 4.88, 34.42], [4.99, 0.13, 32.86], [0.33, 4.87, 31.32]], "relaxed_positions_A": [[4.21, 1.13, 7.73], [4.2, 4.35, 7.52], [1.4, 6.27, 8.55], [2.8, 4.51, 9.4], [0.01, 4.5, 9.39], [4.21, 2.8, 10.27], [1.4, 4.59, 11.35], [1.4, 1.38, 11.45], [4.2, 4.12, 13.15], [4.2, 0.94, 13.24], [1.4, 2.68, 14.35], [2.8, 0.95, 15.15], [0.0, 0.95, 15.15], [4.2, 5.54, 15.96], [1.4, 0.96, 17.06], [1.4, 4.1, 17.15], [4.2, 0.49, 18.87], [4.2, 3.63, 18.96], [1.4, 5.36, 20.07], [2.8, 3.63, 20.87], [0.0, 3.63, 20.87], [4.2, 1.9, 21.68], [1.4, 3.64, 22.78], [1.4, 0.46, 22.87], [4.21, 3.18, 24.6], [4.22, 6.29, 24.67], [1.41, 1.75, 25.75], [2.82, 0.04, 26.61], [5.61, 0.04, 26.62], [4.21, 4.62, 27.5], [1.42, 0.17, 28.46], [1.4, 3.39, 28.32], [2.17, 1.71, 53.02], [3.1, 0.13, 51.47], [2.16, 1.71, 49.92], [3.1, 0.13, 46.86], [2.16, 1.71, 45.31], [3.1, 0.13, 43.75], [2.17, 1.71, 40.64], [3.1, 0.13, 39.09], [2.17, 1.71, 37.54], [3.12, 0.13, 34.42], [2.18, 1.71, 32.87], [3.13, 0.13, 31.31], [2.17, 4.86, 53.02], [3.1, 3.28, 51.47], [2.16, 4.87, 49.92], [3.1, 3.29, 46.86], [2.16, 4.87, 45.31], [3.1, 3.29, 43.75], [2.17, 4.87, 40.64], [3.1, 3.29, 39.09], [2.17, 4.87, 37.54], [3.12, 3.29, 34.42], [2.18, 4.88, 32.87], [3.13, 3.29, 31.32], [4.97, 3.28, 53.02], [0.3, 1.71, 51.47], [4.97, 3.29, 49.92], [0.29, 1.71, 46.86], [4.96, 3.29, 45.31], [0.29, 1.71, 43.75], [4.97, 3.29, 40.64], [0.3, 1.71, 39.09], [4.97, 3.29, 37.54], [0.32, 1.71, 34.42], [4.99, 3.29, 32.88], [0.32, 1.72, 31.32], [4.97, 0.13, 53.02], [0.3, 4.86, 51.47], [4.97, 0.13, 49.92], [0.29, 4.87, 46.86], [4.96, 0.13, 45.31], [0.29, 4.87, 43.75], [4.97, 0.13, 40.64], [0.3, 4.87, 39.09], [4.97, 0.13, 37.54], [0.32, 4.88, 34.42], [4.98, 0.13, 32.87], [0.31, 4.87, 31.32]], "largest_force_eV_per_A": 0.013}, "notes_on_the_results": {"warnings": ["In r²SCAN's narrower gaps the two crystals' bands overlap, so charge that passes between them may make the offsets too small."]}, "run_times": ["structure search with the learned potential PET-MAD and D3 (80 atoms): 114 s on 16 vCPUs (AMD EPYC).", "r²SCAN+rVV10 potentials and edges of a bulk crystal in our DFT code, 2 runs (6 to 8 atoms): 7 to 9 s each on 16 vCPUs (AMD EPYC, Intel Xeon).", "HSE06 band edges of a bulk crystal in our DFT code, 2 runs (6 to 8 atoms): 10 to 12 s each on 16 vCPUs (AMD EPYC).", "r²SCAN+rVV10 relaxation of a slab in our DFT code, 3 runs (32 to 80 atoms): 29 to 228 s each on 16 vCPUs (AMD EPYC).", "r²SCAN+rVV10 single point of a slab in our DFT code, 3 runs (32 to 80 atoms): 76 to 239 s each on 16 vCPUs (Intel Xeon)."]}